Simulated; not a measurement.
{"formula": "FrHgF4", "space_group": "C2/c", "property": "orbital make-up of the electronic states", "method": {"name": "r²SCAN, with Löwdin's projections of the states", "program": "our DFT code", "known_error": "In our tests on 61 crystals, our DFT code and VASP agreed within 0.05 eV on a centre and 1 point on a share nine times in ten, but another choice of orbitals often changes a share by 10 to 60% of itself, and typically moves a centre by 0.1 eV, or by 0.3 for an early metal's d and 0.7 for a metal's p."}, "notes": ["Our DFT code projects the states on free atoms' orbitals, made orthogonal by Löwdin's method, and our own script averages over energy, so counts and shares are approximate.", "A shell's centre is the mean energy of the middle 80% of its filled states, over all its element's atoms, and its marks are the means around their 10% and 90% points. Its count includes its share of the bonds, so a formally empty shell has one too.", "What a shell has below the lowest energy that is counted, as in the 2s bands of N, O and F, is left out, so its count can be short.", "Energies are from the valence-band top, and states are counted down to −12 eV, or −17 for Hg 5d. A shell may have gaps between its marks, so its centre is a mean and needn't be a level. Weight in a distant band can pull a mark far out, and the centre too.", "The shares of the highest filled and the lowest empty state are means over any states that are degenerate with them. Those within 0.3 eV can differ, since a flatter band nearby can outweigh that state.", "The rest of the states lies in shells that aren't named, such as most elements' outer s, or in no orbital, as between the atoms. Most metals' empty p shells aren't projected on, so their neighbours' counts and shares take in part of that weight.", "These states are calculated without spin–orbit coupling, which would split Hg 5d.", "The remaining notes are on the crystal's structure and ground state.", "Nearly all the compounds of Fr from which the hull is built are copies of like elements' compounds, so a missing competing phase is likelier than usual.", "r²SCAN can choose the wrong magnetic order, or give one to a crystal that really has none."], "caution": "The crystal's structure or ground state is in some doubt; see the notes after the results.", "values": {"filled_shells": {"Hg 5d": {"electrons_per_atom": 9.5, "centre_eV": -5.22, "lower_mark_eV": -6.6, "upper_mark_eV": -1.8}, "F 2p": {"electrons_per_atom": 5.6, "centre_eV": -2.4, "lower_mark_eV": -5.2, "upper_mark_eV": -1.4}}, "shares_within_0.3_eV_of_the_valence_band_top_percent": {"F 2p": 66, "Hg 5d": 32, "the rest": 2}, "shares_within_0.3_eV_of_the_conduction_band_bottom_percent": {"F 2p": 64, "Hg 5d": 34, "the rest": 2}, "shares_of_the_highest_filled_state_percent": {"F 2p": 66, "Hg 5d": 32, "the rest": 2}, "shares_of_the_lowest_empty_state_percent": {"F 2p": 63, "Hg 5d": 34, "the rest": 3}}, "structure": {"cell": {"a": 14.387, "b": 6.296, "c": 6.008, "beta": 113.63}, "sites": [["Fr", "4e", 0, 0.2278, 0.25], ["Hg", "4c", 0.25, 0.25, 0], ["F", "8f", 0.1032, 0.3416, 0.8135], ["F", "8f", 0.1963, -0.0405, 0.689]], "relaxed_in": "r²SCAN", "starting_structure": "a guess, made by putting other elements into another crystal's structure, with its cell estimated from like compounds, by learned potentials and a fit to DFT's volumes"}, "ground_state": {"method": "r²SCAN", "program": "our DFT code", "energy_above_hull_meV_per_atom": 0, "magnetic_order": "antiferromagnetic"}, "notes_on_the_results": {"notes": ["The remaining notes are on the crystal's structure and ground state.", "The crystal's relaxation moved far from the starting structure.", "At its size, the gap in r²SCAN is typically 20 to 40% too narrow, by our tests, and can be under half the real one."]}, "run_times": {"this_property": ["Our DFT code, r²SCAN single point with density of states (24 atoms, 75 k-points, 405-point k-mesh for the density of states, spin-polarised): 2.8 min on 16 vCPUs (Intel Xeon)."]}}